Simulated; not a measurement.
{"series": "N replaced by 3 F (1/3 for each (1×1) cell), on bare (10-10) faces of the class: nitride", "what_changes": "the material, and with it the slab's cell and thickness", "about": "These values are gathered from the members' own records, and the series may have further members that aren't given here. A pair of members is compared in the methods that have both. The methods disagree on it if two put it in opposite orders, each by more than any stated margin, and it's otherwise too close to tell if one is within that margin. Signs are counted likewise. A percentage is null where the mean size is within the margin. Agreement between methods doesn't show that they're right.", "quantities": [{"quantity": "the mean energy of N(surface) + 3 HF(g) → 3 F(surface) + NH₃(g), in eV", "methods_and_checks": ["r²SCAN+rVV10, on the lowest structures that a search on learned potentials and DFT's relaxations found. A mean or a change counts from the starting surface. RPBE, rev-vdW-DF2 and HSE06 are single points on the r²SCAN+rVV10 structures and lattice, and of those only rev-vdW-DF2 has dispersion. The cell keeps the untreated lattice, so a modified layer can be strained. Energies have no zero-point, thermal or spin–orbit terms, and none is a barrier. These values haven't been checked against measurements."], "members": [{"member": "bare AlN(10-10), at 2.2 per nm²", "note": "The added atoms lie on the surface, and break none of its back bonds. New bonds among the surface's own atoms: 2 Al–N.", "r²SCAN+rVV10": -6.65, "RPBE": -5.82, "rev-vdW-DF2": -6.13, "HSE06": -6.2}, {"member": "bare GaN(10-10), at 2.0 per nm²", "note": "The added atoms lie on the surface, and break none of its back bonds. New bonds among the surface's own atoms: 2 Ga–N.", "r²SCAN+rVV10": -3.98, "RPBE": -3.3, "rev-vdW-DF2": -3.5, "HSE06": -3.6}], "agreement": {"margin": 0.03, "all methods": {"on_each_member's_sign": {"agree": 2, "disagree": 0}, "on_each_pair's_order": {"agree": 1, "disagree": 0}}, "RPBE against r²SCAN+rVV10": {"on_each_member's_sign": {"agree": 2, "disagree": 0}, "on_each_pair's_order": {"agree": 1, "disagree": 0}, "mean_difference": 0.755, "mean_absolute_difference_as_percent_of_the_mean_size": 14.2, "mean_absolute_difference_in_changes_between_members_as_percent_of_their_mean_size": 5.6}, "rev-vdW-DF2 against r²SCAN+rVV10": {"on_each_member's_sign": {"agree": 2, "disagree": 0}, "on_each_pair's_order": {"agree": 1, "disagree": 0}, "mean_difference": 0.5, "mean_absolute_difference_as_percent_of_the_mean_size": 9.4, "mean_absolute_difference_in_changes_between_members_as_percent_of_their_mean_size": 1.5}, "HSE06 against r²SCAN+rVV10": {"on_each_member's_sign": {"agree": 2, "disagree": 0}, "on_each_pair's_order": {"agree": 1, "disagree": 0}, "mean_difference": 0.415, "mean_absolute_difference_as_percent_of_the_mean_size": 7.8, "mean_absolute_difference_in_changes_between_members_as_percent_of_their_mean_size": 2.6}}}, {"quantity": "the rise of the vacuum level over the slab's inside, in eV", "methods_and_checks": ["r²SCAN+rVV10, on the lowest structures that a search on learned potentials and DFT's relaxations found. A mean or a change counts from the starting surface. RPBE, rev-vdW-DF2 and HSE06 are single points on the r²SCAN+rVV10 structures and lattice, and of those only rev-vdW-DF2 has dispersion. The cell keeps the untreated lattice, so a modified layer can be strained. Energies have no zero-point, thermal or spin–orbit terms, and none is a barrier. These values haven't been checked against measurements."], "members": [{"member": "bare AlN(10-10), at 2.2 per nm²", "r²SCAN+rVV10": 2.41, "RPBE": 2.37, "rev-vdW-DF2": 2.31, "HSE06": 2.56}, {"member": "bare GaN(10-10), at 2.0 per nm²", "r²SCAN+rVV10": 2.42, "RPBE": 2.39, "rev-vdW-DF2": 2.32, "HSE06": 2.6}], "agreement": {"margin": 0.03, "all methods": {"on_each_member's_sign": {"agree": 2, "disagree": 0}, "on_each_pair's_order": {"agree": 0, "disagree": 0, "too_close_to_tell": 1}}, "RPBE against r²SCAN+rVV10": {"on_each_member's_sign": {"agree": 2, "disagree": 0}, "on_each_pair's_order": {"agree": 0, "disagree": 0, "too_close_to_tell": 1}, "mean_difference": -0.035, "mean_absolute_difference_as_percent_of_the_mean_size": 1.4, "mean_absolute_difference_in_changes_between_members_as_percent_of_their_mean_size": null}, "rev-vdW-DF2 against r²SCAN+rVV10": {"on_each_member's_sign": {"agree": 2, "disagree": 0}, "on_each_pair's_order": {"agree": 0, "disagree": 0, "too_close_to_tell": 1}, "mean_difference": -0.1, "mean_absolute_difference_as_percent_of_the_mean_size": 4.1, "mean_absolute_difference_in_changes_between_members_as_percent_of_their_mean_size": null}, "HSE06 against r²SCAN+rVV10": {"on_each_member's_sign": {"agree": 2, "disagree": 0}, "on_each_pair's_order": {"agree": 0, "disagree": 0, "too_close_to_tell": 1}, "mean_difference": 0.165, "mean_absolute_difference_as_percent_of_the_mean_size": 6.8, "mean_absolute_difference_in_changes_between_members_as_percent_of_their_mean_size": null}}}]}